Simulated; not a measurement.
{"material": "C2/c BiO₂(100) on 4H SiC(11-20)", "family": "junctions of semiconductors and insulators", "design": {"substrate": "SiC 4H", "film": "BiO2", "fit": 1}, "method": "One abrupt interface between two stoichiometric slabs in vacuum, at 0 K, with the film strained to the substrate. Indices are on the axes of each space group's standard setting. Each crystal was relaxed beforehand in r²SCAN+rVV10 in VASP. The learned potential PET-MAD ranked its faces and endings, and with D3 chose the arrangement, and but for magnetic metals and some other magnets set the film's thinning and inner displacements and each slab's far face, which DFT holds as they are. r²SCAN+rVV10 in our DFT code (PAW, 480 eV, dipole correction) relaxed up to 6 Å on each side of the interface, and the same atoms of each slab alone, for up to three pairs of endings. The values are those of the pair with the highest work of separation less the cost of its two cuts, which is the potential's less what the bare slabs gain in DFT. Band edges are those of the unstrained bulk crystals in HSE06, plus any spin–orbit shift from r²SCAN in VASP, lined up by the atoms' potentials in each slab's middle, and followed to the interface along any field there.", "check_against_measurements": {"summary": "The valence offsets were compared with published measurements on 103 pairs, whatever face was measured, and the conduction offsets on 40, many of them derived from measured gaps. They were 0.91 and 0.93 eV off (root mean square). Half of the valence offsets were within 0.38 eV, but 19 missed by over 1 eV, and the worst by 3.9 eV. Sorted afterwards, those with a face that is said to be made neutral by a partly filled plane, or with a warning of a field, did no better than predicting no change, and those with a gap of over 6 eV were about 1.2 eV off. The work and the dipole are unchecked. About a fifth of the library was added after this comparison: most of its magnets, ordered alloys and semimetals, every crystal of over 24 atoms, and those with Pr, Nd or a noble gas.", "properties": {"valence offset": {"bar": "missed, with a mean error in a change of 0.92 eV, against a bar of 0.35 and 1.76 for predicting no change", "least_change_taken_as_resolved": "0.95 eV"}, "conduction offset": {"bar": "missed, with a mean error in a change of 0.70 eV, against a bar of 0.35 and 1.42 for predicting no change", "least_change_taken_as_resolved": "0.95 eV"}}}, "known_limit": "Our DFT code often warns that a k-mesh, which is shifted off Γ, lacks the crystal's symmetry. For 107 bulk crystals with that warning, the HSE06 gaps were within 0.1 eV of VASP's. Its effect on the slabs is untested.", "warnings": ["Nothing tests how far the two crystals would react in time, or whether this interface could be grown. Other faces, endings or oxygen contents can give very different values."], "caution": "Some of these results are doubtful; see the notes after them.", "substrate": {"formula": "SiC", "space_group": "P6_3mc (4H)", "lattice_lengths_A": [3.074, 3.074, 10.063], "face": "(11-20)", "cells_in_the_ending": 1, "outer_planes_before_relaxing": "Si₄C₄, Si₄C₄ at 1.5 Å", "on_the_relaxed_bare_face": "each element's outermost atom lies at a depth of 0.0 Å for C and 0.2 Å for Si", "hse06_gap_eV": 3.14, "r2scan_rvv10_gap_without_spin_orbit_coupling_eV": 2.57, "spin_orbit_coupling_included": false, "bare_ionisation_energy_eV": 6.57, "bare_electron_affinity_eV": 3.43}, "film": {"formula": "BiO2", "space_group": "C2/c", "lattice_lengths_A": [12.357, 5.165, 5.562], "face": "(100)", "cells_in_the_ending": 1, "outer_planes_before_relaxing": "Bi, O₂ at 1.1 Å, O₂ at 2.1 Å, Bi₂ at 2.9 Å (the cut goes through a plane of Bi₂, and leaves it partly filled, with Bi)", "on_the_relaxed_bare_face": "each element's outermost atom lies at a depth of 0.0 Å for Bi and 0.5 Å for O", "note": "The lattice lengths are the unstrained crystal's, and the bare levels the strained film's.", "hse06_gap_eV": 2.31, "r2scan_rvv10_gap_without_spin_orbit_coupling_eV": 1.63, "spin_orbit_coupling_included": true, "bare_ionisation_energy_eV": 6.05, "bare_electron_affinity_eV": 3.74}, "fit": "2 cells of BiO₂(100) on 1 of SiC(11-20), with [001] along [1-100], in 53.6 Å² and 192 atoms; the film is strained by −2.6% and −4.3% in the plane and +2.8% along its normal", "values": {"valence_offset_eV": -1.01, "conduction_offset_eV": -1.84, "work_of_separation_J_per_m2": 1.79, "shortest_distance_across_A": 1.63, "interface_dipole_eV": -1.53, "alignment": "staggered (type II), with the lower conduction edge in BiO₂ and the higher valence edge in SiC"}, "standard_errors": {}, "definitions": {"valence_offset_eV": "The film's valence edge less the substrate's.", "conduction_offset_eV": "The film's conduction edge less the substrate's.", "work_of_separation_J_per_m2": "The energy to part the interface into two relaxed slabs, with the film still strained.", "shortest_distance_across_A": "The shortest distance between an atom of the substrate and one of the film.", "interface_dipole_eV": "How far joining raises the film's levels against the substrate's, from where a common vacuum level puts them."}, "search": ["the learned potential PET-MAD, with D3's dispersion, relaxed 32 placings, and has a work of separation of 2.04 J/m² for this one", "SiC ends, before relaxing and in one cell of its face, in Si₄C₄, Si₄C₄ at 1.5 Å", "BiO₂ ends, before relaxing and in one cell of its face, in Bi, O₂ at 1.1 Å, O₂ at 2.1 Å, Bi₂ at 2.9 Å (the cut goes through a plane of Bi₂, and leaves it partly filled, with Bi)"], "other_endings": [], "bonding": "shortest distance across 1.63 Å (O–Si, the film's atom first); contacts within 1.17 times their covalent radii and 0.7 Å of both atoms' shortest: O–Si 3.7 per nm² at 1.63 Å, Bi–C 3.7 per nm² at 2.43–2.45 Å", "structure": {"cell_A": [[5.324, 0.0, 0.0], [0.0, 10.063, 0.0], [0.0, 0.0, 56.0]], "symbols": "Si Si Si Si C C C C Si Si Si Si C C C C Si Si Si Si C C C C Si Si Si Si C C C C Si Si Si Si C C C C Si Si Si Si C C C C Si Si Si Si C C C C Si Si Si Si C C C C Si Si Si Si C C C C Si Si Si Si C C C C Si Si Si Si C C C C Si Si Si Si C C C C Bi O O O O Bi Bi O O O O Bi Bi O O O O Bi Bi O O O O Bi Bi O O O O Bi Bi O O O O Bi Bi O O O O Bi Bi O O O O Bi Bi O O O O Bi Bi O O O O Bi Bi O O O O Bi Bi O O O O Bi Bi O O O O Bi Bi O O O O Bi Bi O O O O Bi Bi O O O O Bi", "substrate_atoms": 96, "positions_from_the_learned_potential_A": [[2.85, 0.12, 7.17], [2.47, 5.15, 7.18], [1.08, 2.62, 7.2], [4.24, 7.65, 7.2], [2.64, 1.85, 6.93], [2.68, 6.88, 6.94], [0.9, 4.35, 7.01], [4.42, 9.38, 7.02], [0.02, 10.05, 8.45], [5.3, 5.02, 8.45], [3.54, 2.51, 8.42], [1.78, 7.54, 8.42], [5.3, 1.87, 8.47], [0.02, 6.9, 8.47], [3.55, 4.39, 8.47], [1.77, 9.42, 8.47], [2.67, 10.06, 10.04], [2.65, 5.03, 10.03], [0.88, 2.52, 10.04], [4.44, 7.55, 10.04], [2.66, 1.89, 10.01], [2.66, 6.92, 10.01], [0.87, 4.41, 10.02], [4.45, 9.44, 10.02], [0.0, 10.06, 11.56], [5.32, 5.03, 11.56], [3.55, 2.51, 11.55], [1.78, 7.54, 11.55], [5.32, 1.88, 11.56], [0.0, 6.91, 11.56], [3.55, 4.41, 11.56], [1.78, 9.44, 11.56], [2.66, 10.06, 13.09], [2.66, 5.03, 13.09], [0.89, 2.52, 13.09], [4.44, 7.55, 13.09], [2.66, 1.88, 13.09], [2.66, 6.92, 13.09], [0.89, 4.41, 13.09], [4.44, 9.44, 13.09], [0.0, 10.06, 14.63], [0.0, 5.03, 14.63], [3.55, 2.52, 14.63], [1.77, 7.55, 14.63], [0.0, 1.88, 14.63], [0.0, 6.92, 14.63], [3.55, 4.41, 14.63], [1.77, 9.44, 14.63], [2.66, 10.06, 16.17], [2.66, 5.03, 16.17], [0.89, 2.52, 16.17], [4.44, 7.55, 16.17], [2.66, 1.88, 16.17], [2.66, 6.92, 16.17], [0.89, 4.41, 16.17], [4.44, 9.44, 16.17], [0.0, 10.06, 17.7], [0.0, 5.03, 17.7], [3.55, 2.52, 17.7], [1.77, 7.55, 17.7], [0.0, 1.88, 17.7], [0.0, 6.92, 17.7], [3.55, 4.41, 17.7], [1.77, 9.44, 17.7], [2.66, 10.06, 19.25], [2.66, 5.03, 19.24], [0.89, 2.52, 19.25], [4.44, 7.55, 19.25], [2.66, 1.88, 19.24], [2.67, 6.91, 19.23], [0.89, 4.41, 19.24], [4.44, 9.44, 19.24], [5.31, 10.06, 20.8], [0.01, 5.03, 20.79], [3.56, 2.51, 20.77], [1.77, 7.55, 20.76], [0.0, 1.88, 20.77], [5.32, 6.92, 20.77], [3.55, 4.41, 20.76], [1.77, 9.44, 20.77], [2.67, 10.05, 22.33], [2.66, 5.02, 22.32], [0.88, 2.51, 22.36], [4.44, 7.55, 22.36], [2.65, 1.87, 22.32], [2.68, 6.91, 22.32], [0.9, 4.39, 22.31], [4.43, 9.42, 22.32], [5.31, 10.06, 23.91], [0.01, 5.04, 23.9], [3.73, 2.62, 23.65], [1.6, 7.66, 23.65], [5.28, 1.81, 23.76], [0.04, 6.85, 23.76], [3.6, 4.39, 23.77], [1.74, 9.43, 23.81], [2.78, 2.65, 49.07], [4.6, 3.54, 48.52], [1.99, 9.55, 48.52], [1.54, 2.04, 47.35], [3.99, 1.22, 47.53], [5.05, 2.83, 46.64], [2.39, 0.22, 46.63], [3.36, 3.64, 45.72], [0.63, 9.56, 45.82], [0.21, 2.02, 44.79], [2.87, 1.06, 44.77], [4.71, 0.33, 43.64], [2.07, 2.74, 43.64], [1.21, 1.09, 42.51], [3.87, 1.98, 42.51], [3.36, 9.48, 41.49], [0.7, 3.65, 41.49], [1.66, 0.28, 40.63], [4.33, 2.8, 40.63], [5.29, 1.14, 39.77], [2.63, 1.94, 39.78], [2.12, 9.54, 38.75], [4.78, 3.6, 38.75], [1.26, 2.85, 37.62], [3.95, 0.23, 37.62], [3.09, 3.6, 36.49], [0.42, 9.53, 36.49], [5.24, 1.94, 35.47], [2.57, 1.14, 35.46], [3.54, 2.8, 34.61], [0.88, 0.28, 34.61], [1.85, 3.65, 33.75], [4.51, 9.49, 33.76], [4.0, 1.99, 32.73], [1.34, 1.08, 32.73], [3.14, 0.33, 31.6], [0.5, 2.74, 31.6], [4.99, 1.06, 30.43], [2.32, 1.98, 30.39], [1.88, 9.43, 29.63], [4.67, 3.54, 29.26], [0.31, 0.29, 28.62], [2.88, 2.77, 28.52], [3.85, 1.01, 27.76], [1.25, 1.8, 27.56], [4.56, 9.59, 25.28], [3.14, 3.58, 26.62], [2.75, 0.55, 25.76], [2.78, 7.68, 49.07], [4.6, 8.57, 48.52], [1.99, 4.52, 48.52], [1.54, 7.07, 47.35], [3.99, 6.25, 47.53], [5.05, 7.86, 46.64], [2.39, 5.25, 46.63], [3.36, 8.67, 45.72], [0.63, 4.53, 45.82], [0.21, 7.05, 44.79], [2.87, 6.09, 44.77], [4.71, 5.36, 43.64], [2.07, 7.77, 43.64], [1.21, 6.12, 42.51], [3.87, 7.02, 42.51], [3.36, 4.45, 41.49], [0.7, 8.68, 41.49], [1.66, 5.31, 40.63], [4.33, 7.83, 40.63], [5.29, 6.17, 39.77], [2.63, 6.97, 39.78], [2.12, 4.51, 38.75], [4.78, 8.63, 38.75], [1.26, 7.88, 37.62], [3.95, 5.26, 37.62], [3.09, 8.63, 36.49], [0.42, 4.5, 36.49], [5.24, 6.97, 35.47], [2.57, 6.17, 35.46], [3.54, 7.83, 34.61], [0.88, 5.31, 34.61], [1.85, 8.69, 33.75], [4.51, 4.46, 33.76], [4.0, 7.02, 32.73], [1.34, 6.12, 32.73], [3.14, 5.36, 31.6], [0.5, 7.77, 31.6], [4.97, 6.11, 30.47], [2.28, 6.97, 30.37], [1.92, 4.44, 29.34], [4.69, 8.54, 29.01], [0.17, 5.35, 28.66], [2.77, 7.85, 28.5], [3.85, 6.17, 27.68], [1.3, 6.62, 27.5], [0.72, 4.56, 25.28], [1.96, 9.08, 26.94], [2.64, 5.4, 25.75]], "relaxed_positions_A": [[2.85, 0.12, 7.17], [2.47, 5.15, 7.18], [1.08, 2.62, 7.2], [4.24, 7.65, 7.2], [2.64, 1.85, 6.93], [2.68, 6.88, 6.94], [0.9, 4.35, 7.01], [4.42, 9.38, 7.02], [0.02, 10.05, 8.45], [5.3, 5.02, 8.45], [3.54, 2.51, 8.42], [1.78, 7.54, 8.42], [5.3, 1.87, 8.47], [0.02, 6.9, 8.47], [3.55, 4.39, 8.47], [1.77, 9.42, 8.47], [2.67, 10.06, 10.04], [2.65, 5.03, 10.03], [0.88, 2.52, 10.04], [4.44, 7.55, 10.04], [2.66, 1.89, 10.01], [2.66, 6.92, 10.01], [0.87, 4.41, 10.02], [4.45, 9.44, 10.02], [0.0, 10.06, 11.56], [5.32, 5.03, 11.56], [3.55, 2.51, 11.55], [1.78, 7.54, 11.55], [5.32, 1.88, 11.56], [0.0, 6.91, 11.56], [3.55, 4.41, 11.56], [1.78, 9.44, 11.56], [2.66, 10.06, 13.09], [2.66, 5.03, 13.09], [0.89, 2.52, 13.09], [4.44, 7.55, 13.09], [2.66, 1.88, 13.09], [2.66, 6.92, 13.09], [0.89, 4.41, 13.09], [4.44, 9.44, 13.09], [0.0, 10.06, 14.63], [0.0, 5.03, 14.63], [3.55, 2.52, 14.63], [1.77, 7.55, 14.63], [0.0, 1.88, 14.63], [0.0, 6.92, 14.63], [3.55, 4.41, 14.63], [1.77, 9.44, 14.63], [2.66, 10.06, 16.17], [2.66, 5.03, 16.17], [0.89, 2.52, 16.17], [4.44, 7.55, 16.17], [2.66, 1.88, 16.17], [2.66, 6.92, 16.17], [0.89, 4.41, 16.17], [4.44, 9.44, 16.17], [0.0, 10.06, 17.7], [0.0, 5.03, 17.7], [3.55, 2.52, 17.7], [1.77, 7.55, 17.7], [0.0, 1.88, 17.7], [0.0, 6.92, 17.7], [3.55, 4.41, 17.7], [1.77, 9.44, 17.7], [2.66, 10.06, 19.24], [2.66, 5.03, 19.24], [0.89, 2.52, 19.24], [4.44, 7.55, 19.24], [2.66, 1.88, 19.24], [2.66, 6.91, 19.24], [0.89, 4.41, 19.24], [4.43, 9.44, 19.24], [5.31, 10.06, 20.79], [0.01, 5.03, 20.79], [3.56, 2.52, 20.77], [1.76, 7.55, 20.77], [0.01, 1.88, 20.78], [5.32, 6.91, 20.78], [3.56, 4.41, 20.77], [1.76, 9.44, 20.78], [2.65, 10.05, 22.33], [2.67, 5.02, 22.32], [0.89, 2.52, 22.36], [4.43, 7.55, 22.35], [2.66, 1.87, 22.33], [2.67, 6.91, 22.34], [0.92, 4.39, 22.32], [4.41, 9.43, 22.32], [5.27, 10.05, 23.91], [0.05, 5.03, 23.9], [3.74, 2.63, 23.64], [1.61, 7.67, 23.66], [5.3, 1.81, 23.78], [0.04, 6.85, 23.77], [3.64, 4.39, 23.76], [1.7, 9.44, 23.82], [2.88, 2.62, 48.99], [4.7, 3.51, 48.44], [2.1, 9.52, 48.45], [1.64, 2.01, 47.27], [4.1, 1.19, 47.45], [5.16, 2.8, 46.57], [2.5, 0.19, 46.55], [3.46, 3.61, 45.64], [0.73, 9.54, 45.74], [0.32, 1.99, 44.71], [2.98, 1.03, 44.69], [4.82, 0.3, 43.57], [2.17, 2.71, 43.56], [1.31, 1.06, 42.44], [3.97, 1.96, 42.43], [3.46, 9.46, 41.41], [0.8, 3.62, 41.41], [1.77, 0.25, 40.56], [4.43, 2.77, 40.55], [5.4, 1.11, 39.7], [2.73, 1.91, 39.7], [2.22, 9.51, 38.67], [4.89, 3.57, 38.67], [1.37, 2.82, 37.55], [4.05, 0.2, 37.54], [3.19, 3.57, 36.42], [0.53, 9.5, 36.41], [5.34, 1.91, 35.39], [2.68, 1.11, 35.39], [3.65, 2.77, 34.53], [0.98, 0.25, 34.53], [1.95, 3.62, 33.68], [4.61, 9.46, 33.68], [4.1, 1.96, 32.65], [1.44, 1.06, 32.65], [3.25, 0.3, 31.52], [0.61, 2.71, 31.52], [5.07, 1.06, 30.37], [2.42, 1.95, 30.38], [1.91, 9.44, 29.65], [4.63, 3.55, 29.38], [0.37, 0.28, 28.53], [2.94, 2.76, 28.52], [3.87, 1.01, 27.72], [1.23, 1.94, 27.63], [4.45, 9.6, 25.26], [3.24, 3.65, 26.67], [2.65, 0.62, 25.71], [2.88, 7.65, 48.99], [4.7, 8.54, 48.44], [2.1, 4.49, 48.45], [1.64, 7.04, 47.27], [4.1, 6.22, 47.45], [5.16, 7.83, 46.57], [2.5, 5.22, 46.55], [3.46, 8.64, 45.64], [0.73, 4.5, 45.74], [0.32, 7.02, 44.71], [2.98, 6.06, 44.69], [4.82, 5.34, 43.57], [2.17, 7.74, 43.56], [1.31, 6.09, 42.44], [3.97, 6.99, 42.43], [3.46, 4.42, 41.41], [0.8, 8.65, 41.41], [1.77, 5.28, 40.56], [4.43, 7.8, 40.55], [5.4, 6.14, 39.7], [2.73, 6.95, 39.7], [2.22, 4.48, 38.67], [4.89, 8.6, 38.67], [1.37, 7.85, 37.55], [4.05, 5.23, 37.54], [3.19, 8.61, 36.42], [0.53, 4.47, 36.41], [5.34, 6.94, 35.39], [2.68, 6.14, 35.39], [3.65, 7.8, 34.53], [0.98, 5.28, 34.53], [1.95, 8.66, 33.68], [4.61, 4.43, 33.68], [4.1, 6.99, 32.65], [1.44, 6.09, 32.65], [3.25, 5.34, 31.52], [0.61, 7.74, 31.52], [5.07, 6.1, 30.39], [2.4, 6.97, 30.37], [1.93, 4.39, 29.38], [4.73, 8.59, 29.03], [0.21, 5.27, 28.56], [2.81, 7.88, 28.48], [3.95, 6.22, 27.64], [1.4, 6.56, 27.49], [0.77, 4.57, 25.28], [1.73, 9.29, 27.01], [2.71, 5.44, 25.76]], "largest_force_eV_per_A": 0.063}, "notes_on_the_results": {"warnings": ["BiO₂'s bare levels, and so the dipole, are those of its partly filled plane, and may be far from a real surface's. So may the line-up, where the crystals hardly bond.", "The joined cell has next to no gap in r²SCAN, so the offsets depend on how the states there are filled.", "The joined cell has rearranged, moving an atom of O in BiO₂ by 2.1 Å, and another search could end elsewhere.", "The crystals have begun to react or mix, and the values include that. These atoms have lost at least half of their shortest bonds to their own crystal, and are bonded to the other: 2 O of BiO₂ (from Bi to Si)."]}, "run_times": ["structure search with the learned potential PET-MAD and D3 (192 atoms): 709 s on 16 vCPUs (AMD EPYC).", "r²SCAN+rVV10 potentials and edges of a bulk crystal in our DFT code, 2 runs (8 to 12 atoms): 9 to 20 s each on 16 vCPUs (AMD EPYC).", "HSE06 band edges of a bulk crystal in our DFT code, 2 runs (8 to 12 atoms): 6 to 13 s each on 16 vCPUs (AMD EPYC).", "r²SCAN+rVV10 relaxation of a slab in our DFT code, 3 runs (96 to 192 atoms): 46 to 2,132 s each on 16 vCPUs (AMD EPYC, Intel Xeon).", "r²SCAN+rVV10 single point of a slab in our DFT code, 3 runs (96 to 192 atoms): 29 to 304 s each on 16 vCPUs (AMD EPYC, Intel Xeon)."]}